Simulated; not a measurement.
{"material": "amorphous Si₅₅Y₄₅ oxynitride with 19% N", "family": "silicate, aluminate and oxynitride glasses", "design": {"Al": 0, "Mg": 0, "Sr": 0, "La": 0, "Y": 45, "Sc": 0, "Ta": 0, "Ti": 0, "nitrogen": 19}, "nominal_atomic_percent": {"Si": 20.98, "Y": 17.17, "O": 50.1, "N": 11.75}, "method": "One small cell of this glass, which a learned potential quenched from the melt. r²SCAN in the DFT code relaxed the atoms without spin, in a cell whose volume the potential had set, and HSE06 was run on the result. A gap lies between a cell's highest filled and lowest empty levels at Γ, so tail and defect states count. The formation energy is from the elements' crystals and O₂ and N₂ molecules, with no correction. The quench is many orders of magnitude faster than any real melt's, and the glass has no hydrogen or pores, so a deposited film may be denser or lighter. This composition may crystallise, unmix or lose nitrogen when it is really melted.", "check_against_measurements": "None of these values has been checked against measurements.", "atoms_in_the_cell": {"N": 10, "O": 40, "Si": 17, "Y": 14}, "shows_crystalline_order": false, "formation_energy_ev_per_atom": -2.921, "r2scan_gap_ev": 3.755, "hse06_gap_ev": 4.626, "relaxation": {"converged": true, "steps": 11, "energy_change_ev": -0.224, "largest_force_left_ev_per_angstrom": 0.051}, "structure_from_the_learned_potential": {"cubic_cell_side_angstrom": 10.222, "positions_angstrom": {"N": [[1.519, 0.381, 5.211], [3.222, 0.418, 1.684], [0.475, 9.605, 9.658], [9.51, 3.986, 0.731], [9.459, 9.94, 3.758], [2.807, 2.851, 3.609], [4.351, 10.221, 5.002], [1.583, 2.557, 0.936], [6.818, 5.144, 1.605], [5.336, 3.765, 3.661]], "O": [[9.89, 5.908, 7.887], [9.549, 0.354, 6.595], [2.804, 8.341, 0.253], [0.756, 8.666, 1.955], [10.209, 8.149, 5.635], [3.508, 5.118, 2.052], [4.214, 3.892, 8.228], [3.154, 1.922, 6.832], [2.837, 9.368, 7.28], [8.078, 4.069, 3.717], [6.428, 6.213, 3.964], [8.164, 5.975, 9.923], [5.135, 9.562, 10.21], [10.137, 2.771, 4.214], [7.957, 0.404, 9.271], [0.498, 5.238, 3.197], [5.4, 6.766, 9.814], [4.73, 8.219, 2.128], [4.452, 2.604, 0.841], [9.771, 5.189, 5.45], [6.875, 1.023, 5.391], [8.627, 7.44, 2.858], [3.356, 6.479, 7.441], [5.952, 9.242, 7.08], [8.509, 9.12, 1.081], [10.12, 2.023, 9.039], [8.662, 8.151, 8.902], [1.854, 4.505, 7.019], [2.728, 8.152, 4.973], [0.472, 6.946, 10.202], [6.527, 1.109, 2.294], [5.628, 1.705, 8.169], [9.52, 1.431, 1.561], [7.625, 6.117, 6.629], [3.163, 1.483, 9.219], [6.982, 3.428, 9.881], [8.541, 3.572, 7.045], [6.444, 8.726, 4.594], [3.278, 5.483, 4.596], [2.656, 5.166, 9.642]], "Si": [[9.012, 9.523, 9.746], [9.381, 6.727, 9.186], [0.001, 9.771, 5.318], [3.709, 4.314, 3.493], [9.683, 4.344, 4.006], [6.6, 4.766, 3.237], [7.936, 4.477, 0.467], [5.901, 9.907, 5.606], [2.972, 5.027, 8.074], [4.134, 2.232, 8.047], [2.9, 9.659, 5.646], [10.15, 2.444, 0.39], [9.402, 8.794, 2.49], [8.822, 5.107, 6.859], [1.177, 8.426, 0.371], [3.972, 9.227, 1.091], [3.048, 1.797, 0.635]], "Y": [[6.296, 1.327, 0.176], [1.216, 1.101, 2.816], [8.159, 1.585, 3.506], [6.763, 7.413, 1.128], [1.36, 4.91, 1.199], [1.61, 6.49, 5.819], [4.857, 4.758, 0.26], [4.691, 1.574, 3.378], [4.556, 8.197, 8.383], [8.072, 7.415, 5.005], [1.27, 0.643, 7.995], [1.81, 2.893, 5.501], [4.598, 7.435, 4.118], [7.861, 1.62, 7.41]]}}, "structure_relaxed_by_dft": {"cubic_cell_side_angstrom": 10.222, "positions_angstrom": {"N": [[1.505, 0.376, 5.247], [3.186, 0.452, 1.713], [0.461, 9.608, 9.676], [9.539, 3.993, 0.73], [9.466, 9.948, 3.748], [2.811, 2.886, 3.695], [4.373, 10.095, 5.007], [1.598, 2.6, 0.974], [6.789, 4.996, 1.544], [5.346, 3.774, 3.71]], "O": [[9.816, 5.823, 7.906], [9.504, 0.365, 6.574], [2.797, 8.339, 0.274], [0.773, 8.644, 1.959], [10.171, 8.151, 5.651], [3.524, 5.03, 1.993], [4.202, 3.903, 8.189], [3.148, 1.906, 6.829], [2.853, 9.372, 7.312], [8.078, 4.154, 3.707], [6.396, 6.316, 3.71], [8.155, 5.985, 9.966], [5.034, 9.657, 10.182], [10.107, 2.796, 4.167], [7.962, 0.381, 9.303], [0.566, 5.237, 3.224], [5.413, 6.811, 9.919], [4.726, 8.308, 2.156], [4.478, 2.598, 0.844], [9.747, 5.232, 5.422], [6.841, 1.039, 5.417], [8.729, 7.39, 2.901], [3.404, 6.503, 7.402], [5.973, 9.253, 7.145], [8.512, 9.046, 1.098], [10.142, 2.028, 9.05], [8.688, 8.138, 8.847], [1.884, 4.529, 6.946], [2.656, 8.175, 4.975], [0.464, 6.938, 10.18], [6.523, 1.168, 2.323], [5.596, 1.697, 8.186], [9.536, 1.433, 1.555], [7.55, 5.967, 6.583], [3.113, 1.53, 9.23], [7.084, 3.388, 9.752], [8.66, 3.476, 6.957], [6.531, 8.728, 4.682], [3.339, 5.595, 4.501], [2.643, 5.193, 9.585]], "Si": [[8.997, 9.48, 9.758], [9.359, 6.705, 9.178], [10.204, 9.766, 5.32], [3.732, 4.333, 3.495], [9.687, 4.374, 3.974], [6.579, 4.761, 3.2], [7.965, 4.44, 0.417], [5.924, 9.896, 5.668], [2.978, 5.061, 8.017], [4.11, 2.243, 8.053], [2.886, 9.655, 5.684], [10.177, 2.456, 0.401], [9.428, 8.774, 2.501], [8.808, 5.034, 6.83], [1.169, 8.421, 0.364], [3.943, 9.276, 1.106], [3.056, 1.83, 0.649]], "Y": [[6.302, 1.35, 0.193], [1.201, 1.147, 2.819], [8.151, 1.599, 3.55], [6.763, 7.281, 1.334], [1.39, 4.938, 1.183], [1.618, 6.454, 5.672], [4.841, 4.756, 0.183], [4.683, 1.58, 3.447], [4.564, 8.215, 8.438], [8.09, 7.341, 5.024], [1.254, 0.648, 8.003], [1.74, 2.834, 5.534], [4.596, 7.585, 4.169], [7.826, 1.62, 7.46]]}}, "run_times": ["a learned potential's quench at 7 K/ps in LAMMPS, 4 melts to a run, 4 runs (401 atoms): 3,188 to 3,821 s each on 4 vCPUs (AMD EPYC).", "a learned potential's quench of 6 small cells in LAMMPS (81 atoms): 214 s on 4 vCPUs (AMD EPYC).", "r²SCAN relaxation, 6 runs (79 to 81 atoms): 24 to 73 s each on 16 vCPUs (Intel Xeon).", "r²SCAN single point, 6 runs (79 to 81 atoms): 11 to 16 s each on 16 vCPUs (Intel Xeon).", "HSE06 single point, 6 runs (79 to 81 atoms): 21 to 47 s each on 16 vCPUs (Intel Xeon)."]}